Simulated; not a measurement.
{"formula": "La3YZr4O14", "space_group": "R-3m", "property": "infrared spectrum", "method": {"name": "r²SCAN, from the harmonic vibrations at Γ and the Born charges", "program": "dft", "known_error": "In our tests of r²SCAN on 200 measured infrared and Raman lines of 41 crystals, half of the frequencies were within 1.6% and nine in ten within 7%, soft ones worst, but no intensity was compared with a measurement."}, "notes": ["By symmetry, the optical modes are 5A1g + 7Eg, seen in Raman spectra alone; 10A2u + 14Eu, seen in infrared spectra alone; and 4A1u + 2A2g, seen in neither.", "Only a few kinds of bond are examined in naming a mode's motion, so it may also stretch others.", "The lines are at their harmonic, transverse frequencies, and a negative one is imaginary. Stability away from Γ wasn't calculated. Intensities are areas, averaged over directions and for a mole of the formula as it's written. A relative one has the largest as 100, and is null where symmetry forbids the line. Brackets give the direction of the field that is absorbed. Only the main shares of the kinetic energy are given.", "The remaining notes are on the crystal's structure and ground state.", "The gap in r²SCAN is typically 20 to 30% too narrow, by our tests."], "caution": "Some of these results are doubtful; see the notes after them.", "structure": {"cell": {"a": 7.594, "c": 18.588}, "sites": [["La", "9d", 0.5, 0, 0.5], ["Y", "3a", 0, 0, 0], ["Zr", "3b", 0, 0, 0.5], ["Zr", "9e", 0.5, 0, 0], ["O", "6c", 0, 0, 0.119], ["O", "18h", 0.1389, 0.8611, 0.4445], ["O", "18h", 0.1402, 0.8598, 0.6933]], "relaxed_in": "r²SCAN", "starting_structure": "a guess, made by putting other elements into another crystal's structure, and relaxing or resizing it with learned potentials"}, "values": {"infrared_active_lines": 24, "strongest_line_cm-1": null, "as_calculated_for_the_unstable_structure": {"strongest_line_cm-1": 317, "its_intensity_km_per_mol": 8310, "total_intensity_km_per_mol": 26893, "highest_polar_longitudinal_frequency_cm-1": 668, "lines": [{"frequency_cm-1": -80, "symmetry": "Eu (⊥ c)", "relative_intensity": 11, "raman_active": false, "kinetic_energy": "Y 75%, O 16%", "motion": "stretches Y–O"}, {"frequency_cm-1": 69, "symmetry": "A1u", "relative_intensity": null, "raman_active": false, "kinetic_energy": "La 96%"}, {"frequency_cm-1": 86, "symmetry": "Eu (⊥ c)", "relative_intensity": 3, "raman_active": false, "kinetic_energy": "La 83%"}, {"frequency_cm-1": 96, "symmetry": "A2u (∥ c)", "relative_intensity": 1, "raman_active": false, "kinetic_energy": "Zr 43%, La 32%, O 21%"}, {"frequency_cm-1": 102, "symmetry": "Eu (⊥ c)", "relative_intensity": 0, "raman_active": false, "kinetic_energy": "La 50%, Zr 41%"}, {"frequency_cm-1": 116, "symmetry": "Eu (⊥ c)", "relative_intensity": 5, "raman_active": false, "kinetic_energy": "La 39%, O 30%, Zr 30%"}, {"frequency_cm-1": 128, "symmetry": "A1u", "relative_intensity": null, "raman_active": false, "kinetic_energy": "Zr 92%"}, {"frequency_cm-1": 138, "symmetry": "Eu (⊥ c)", "relative_intensity": 0, "raman_active": false, "kinetic_energy": "Zr 88%"}, {"frequency_cm-1": 147, "symmetry": "Eu (⊥ c)", "relative_intensity": 5, "raman_active": false, "kinetic_energy": "La 47%, O 36%"}, {"frequency_cm-1": 148, "symmetry": "A2u (∥ c)", "relative_intensity": 9, "raman_active": false, "kinetic_energy": "La 48%, Y 31%, O 19%"}, {"frequency_cm-1": 175, "symmetry": "A2u (∥ c)", "relative_intensity": 6, "raman_active": false, "kinetic_energy": "O 71%, Zr 26%", "motion": "stretches Y–O"}, {"frequency_cm-1": 190, "symmetry": "Eu (⊥ c)", "relative_intensity": 48, "raman_active": false, "kinetic_energy": "Zr 47%, O 41%"}, {"frequency_cm-1": 206, "symmetry": "A2u (∥ c)", "relative_intensity": 16, "raman_active": false, "kinetic_energy": "O 47%, Zr 31%, La 19%"}, {"frequency_cm-1": 219, "symmetry": "Eg", "relative_intensity": null, "raman_active": true, "kinetic_energy": "O 100%", "motion": "stretches Y–O"}, {"frequency_cm-1": 229, "symmetry": "Eu (⊥ c)", "relative_intensity": 0, "raman_active": false, "kinetic_energy": "O 98%"}, {"frequency_cm-1": 253, "symmetry": "A2u (∥ c)", "relative_intensity": 0, "raman_active": false, "kinetic_energy": "La 32%, O 26%, Zr 23%"}, {"frequency_cm-1": 255, "symmetry": "A2g", "relative_intensity": null, "raman_active": false, "kinetic_energy": "O 100%"}, {"frequency_cm-1": 280, "symmetry": "Eu (⊥ c)", "relative_intensity": 0, "raman_active": false, "kinetic_energy": "O 94%"}, {"frequency_cm-1": 294, "symmetry": "Eg", "relative_intensity": null, "raman_active": true, "kinetic_energy": "O 100%"}, {"frequency_cm-1": 296, "symmetry": "A1u", "relative_intensity": null, "raman_active": false, "kinetic_energy": "O 97%"}, {"frequency_cm-1": 296, "symmetry": "A2u (∥ c)", "relative_intensity": 0, "raman_active": false, "kinetic_energy": "Zr 77%"}, {"frequency_cm-1": 302, "symmetry": "A1g", "relative_intensity": null, "raman_active": true, "kinetic_energy": "O 100%"}, {"frequency_cm-1": 313, "symmetry": "Eg", "relative_intensity": null, "raman_active": true, "kinetic_energy": "O 100%"}, {"frequency_cm-1": 317, "symmetry": "Eu (⊥ c)", "relative_intensity": 100, "raman_active": false, "kinetic_energy": "O 53%, Zr 38%"}, {"frequency_cm-1": 333, "symmetry": "A2u (∥ c)", "relative_intensity": 60, "raman_active": false, "kinetic_energy": "Zr 48%, O 40%", "motion": "stretches Zr–O"}, {"frequency_cm-1": 357, "symmetry": "Eu (⊥ c)", "relative_intensity": 17, "raman_active": false, "kinetic_energy": "O 70%, Zr 27%", "motion": "stretches Zr–O"}, {"frequency_cm-1": 362, "symmetry": "A2u (∥ c)", "relative_intensity": 2, "raman_active": false, "kinetic_energy": "O 75%"}, {"frequency_cm-1": 380, "symmetry": "A2u (∥ c)", "relative_intensity": 0, "raman_active": false, "kinetic_energy": "O 90%", "motion": "stretches Y–O"}, {"frequency_cm-1": 382, "symmetry": "Eg", "relative_intensity": null, "raman_active": true, "kinetic_energy": "O 100%"}, {"frequency_cm-1": 388, "symmetry": "Eu (⊥ c)", "relative_intensity": 0, "raman_active": false, "kinetic_energy": "Zr 53%, O 40%", "motion": "stretches Zr–O"}, {"frequency_cm-1": 391, "symmetry": "A1g", "relative_intensity": null, "raman_active": true, "kinetic_energy": "O 100%", "motion": "stretches Y–O"}, {"frequency_cm-1": 488, "symmetry": "A1g", "relative_intensity": null, "raman_active": true, "kinetic_energy": "O 100%"}, {"frequency_cm-1": 489, "symmetry": "A2u (∥ c)", "relative_intensity": 13, "raman_active": false, "kinetic_energy": "O 90%", "motion": "stretches Zr–O"}, {"frequency_cm-1": 495, "symmetry": "Eu (⊥ c)", "relative_intensity": 25, "raman_active": false, "kinetic_energy": "O 89%", "motion": "stretches Zr–O"}, {"frequency_cm-1": 506, "symmetry": "Eg", "relative_intensity": null, "raman_active": true, "kinetic_energy": "O 100%"}, {"frequency_cm-1": 526, "symmetry": "A1g", "relative_intensity": null, "raman_active": true, "kinetic_energy": "O 100%", "motion": "stretches Y–O"}, {"frequency_cm-1": 552, "symmetry": "A2g", "relative_intensity": null, "raman_active": false, "kinetic_energy": "O 100%", "motion": "stretches Zr–O"}, {"frequency_cm-1": 553, "symmetry": "Eu (⊥ c)", "relative_intensity": 0, "raman_active": false, "kinetic_energy": "O 99%", "motion": "stretches Zr–O"}, {"frequency_cm-1": 557, "symmetry": "Eg", "relative_intensity": null, "raman_active": true, "kinetic_energy": "O 100%", "motion": "stretches Zr–O"}, {"frequency_cm-1": 561, "symmetry": "A1u", "relative_intensity": null, "raman_active": false, "kinetic_energy": "O 98%", "motion": "stretches Zr–O"}, {"frequency_cm-1": 747, "symmetry": "A1g", "relative_intensity": null, "raman_active": true, "kinetic_energy": "O 100%", "motion": "stretches Zr–O"}, {"frequency_cm-1": 748, "symmetry": "Eg", "relative_intensity": null, "raman_active": true, "kinetic_energy": "O 100%", "motion": "stretches Zr–O"}]}}, "ground_state": {"method": "r²SCAN", "program": "dft", "energy_above_hull_meV_per_atom": 16, "magnetic_order": "none"}, "notes_on_the_results": {"notes": ["No line or strength counts as a value, since the structure is unstable.", "The Born charges, as means over directions and each element's atoms, are 4.11 for La, 3.97 for Y, 5.62 for Zr and −2.77 for O. A line's dipole needn't follow from the mean Born charges, since their principal values run from −3.95 to −1.91 for O.", "An imaginary frequency means that in r²SCAN the crystal would distort along that vibration. Moving the atoms along the vibration at 80i cm⁻¹ would lower the space group to Cm or C2, or further, depending on how its components are combined."]}, "run_times": {"this_property": ["r²SCAN DFPT Γ-point phonons, permittivity and Born charges with their ground state (22 atoms, 3×3×3 k-mesh, further k-points of its own for the field's response): 70 s on 16 vCPUs (Intel Xeon)."]}}